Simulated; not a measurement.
{"property": "ideal shear strength", "host": "Pd2Si", "host_structure": "Fe2P-type", "load": "shear on (1 1 -2 0) along [0 0 0 1]", "series": ["Ideal strengths of Fe2P-type Pd2Si", "The ideal strength of Fe2P-type crystals in shear on (1 1 -2 0) along [0 0 0 1]"], "definition": "The crystal's (1 1 -2 0) planes, whose normal is z, are sheared evenly towards [0 0 0 1], which is x, with its atoms and the other five stresses relaxed. The ideal strength is the first peak of the true stress against the engineering strain, along a path that keeps the cell's periodicity and the symmetry that the load leaves. It is an upper bound for a crystal with no defects, and real ones usually fail far below it.", "method": "r²SCAN, PBEsol and RPBE each relaxed the crystal and followed its own path, in VASP 6.6.1 (a patched build), in a cell of 9 atoms with 1,024 k-points and Methfessel–Paxton smearing of 0.2 eV. All values are from plane waves to 600 eV and the PAW datasets Pd_sv_GW and Si. Stresses were corrected for the basis's Pulay stress. An optimiser of ours relaxed whatever the load's symmetry leaves free, until what was left should change the stress by about 1% or 0.02 GPa, though a point, even the peak, can be some 6% high where the crystal is about to give way. The highest point was then nudged, within that symmetry, and relaxed again more tightly. A fall of under 2% or 0.12 GPa isn't counted as a peak. The peak is the highest calculated point, so its strain can be off by half a step, and its stress can be about 2% low. The runs had no spin, and at the highest stress a start from parallel moments found no lower state. r²SCAN's path was tested near its highest stress, and further back if it was unstable there. The test took the phonons by finite displacements (Phonopy), at Γ alone, and long waves in every direction from the elastic constants under that stress. It misses instabilities at other wavevectors, and any that has healed by that strain. Wavevectors are in the conventional cell's reciprocal vectors. There is no spin–orbit coupling, zero-point motion or temperature.", "known_errors": "On the cases calculated so far, the main method missed its check against published measurements, most of them taken from abstracts or at second hand: a crystal's lowest limit in shear differed from the stress at an indenter's first pop-in by 38% (1.9 GPa) at the median of 22 crystals, and was the higher in 12, and the order was right in 83% of the pairs whose measurements differ by over 30%. In a sample of cases, a finer k-mesh with less smearing moved most peaks by under 1%, but several metals' by up to 7%. Where a curve pauses, the mesh can also decide whether that pause counts as the first peak, and so change the value severalfold. Single points in a second code, our DFT code, on the same structures gave most peak stresses within 2%, and all over 1 GPa within 6%. A metal's first slope is less certain than its peak. ", "peak_stress_GPa": {"r2SCAN": 11.8, "PBEsol": 12.9, "RPBE": 10.8}, "agreement": "The methods span 2.1 GPa, or 18% of their mean size.", "strain_at_the_peak_percent": {"r2SCAN": 15.1, "PBEsol": 15.8, "RPBE": 16.6}, "how_the_path_ends": {"r2SCAN, PBEsol and RPBE": "The stress passes through a smooth peak."}, "earlier_instability": "In r²SCAN no tested phonon or long wave is clearly unstable at a strain of 14.0%, where the stress is 97% of its highest.", "peak_stress_over_modulus_under_this_load_r2SCAN": 0.114, "unstrained_crystal": {"space_group": "P-62m (189)", "conventional_cell_to_which_the_indices_refer": {"r2SCAN": {"a_ang": 6.476, "c_ang": 3.498, "gamma": 120.0}, "PBEsol": {"a_ang": 6.469, "c_ang": 3.449, "gamma": 120.0}, "RPBE": {"a_ang": 6.57, "c_ang": 3.543, "gamma": 120.0}}, "modulus_under_this_load_from_the_elastic_constants_r2SCAN_GPa": 104, "the_same_from_a_parabola_through_the_path's_first_three_points_r2SCAN_GPa": 104, "structure_r2SCAN": {"cell_ang": [[0.0, 5.609, 3.238], [0.0, -5.609, 3.238], [3.498, 0.0, 0.0]], "atoms_ang": ["Pd 0.000 1.485 0.858", "Pd 0.000 -1.485 0.858", "Pd 0.000 0.000 4.761", "Pd 1.749 3.402 1.964", "Pd 1.749 -3.402 1.964", "Pd 1.749 0.000 2.548", "Si 0.000 -1.870 3.238", "Si 0.000 1.870 3.238", "Si 1.749 0.000 0.000"]}}, "path_r2SCAN": {"columns": ["strain_percent", "stress_GPa", "energy_meV_per_atom", "volume_change_percent", "strain_along_z_percent", "the_Pd–Si_bond_that_stretches_most_ang"], "rows": ["0.0 | 0.0 | 0.0 | 0.0 | 0.0 | 2.651", "1.4 | 1.45 | 0.9 | 0.0 | 0.0 | 2.67", "3.5 | 3.58 | 5.6 | 0.1 | 0.2 | 2.701", "7.0 | 6.95 | 22.0 | 0.4 | 0.8 | 2.762", "8.8 | 8.36 | 33.7 | 0.7 | 1.8 | 2.863", "10.5 | 9.5 | 47.4 | 1.0 | 2.9 | 2.978", "12.2 | 10.6 | 62.9 | 1.3 | 3.9 | 3.057", "14.0 | 11.5 | 80.1 | 1.6 | 4.9 | 3.122", "15.1 | 11.8 | 91.4 | 1.9 | 5.7 | 3.168", "15.8 | 11.8 | 97.7 | 2.0 | 6.1 | 3.201", "16.2 | 11.5 | 101.0 | 2.2 | 6.2 | 3.233", "16.6 | 10.7 | 102.7 | 2.5 | 6.0 | 3.283", "17.5 | 10.0 | 108.2 | 2.7 | 6.2 | 3.35"]}, "tests_of_stability_r2SCAN": {"columns": ["strain_percent", "lowest_phonon", "stiffness_of_the_softest_long_wave_GPa"], "rows": ["14.0 | 1.03 THz at Γ | 6.6"]}, "path_PBEsol_strain_percent_and_stress_GPa": "0.0 0.0; 1.4 1.53; 3.5 3.78; 7.0 7.34; 10.5 10.4; 12.2 11.4; 14.0 12.3; 15.8 12.9; 16.6 12.4; 17.5 11.0", "path_RPBE_strain_percent_and_stress_GPa": "0.0 0.0; 1.4 1.26; 3.5 3.12; 7.0 6.07; 8.8 7.32; 10.5 8.43; 14.0 10.2; 15.8 10.6; 16.6 10.8; 17.1 10.7; 17.5 9.86; 18.4 9.05; 19.2 8.98; 21.0 9.12", "at_the_highest_stress_r2SCAN": {"space_group": "Cm (8)", "stresses_xx_yy_zz_yz_xz_xy_GPa_tension_positive": [-0.01, -0.01, 0.01, 0.0, 11.8, 0.0], "bonds_in_the_cell_with_their_lengths_unstrained_and_here_ang": ["2 Pd–Si: 2.65 to 3.17", "1 Pd–Pd: 2.82 to 3.22", "1 Pd–Si: 2.45 to 2.69", "2 Pd–Pd: 2.85 to 3.02", "2 Pd–Pd: 2.82 to 2.95", "2 Pd–Pd: 2.85 to 2.98", "1 Pd–Si: 2.55 to 2.66", "12 more sets", "1 Pd–Si: 2.45 to 2.35", "3 Pd–Pd: 2.82 to 2.69", "2 Pd–Pd: 2.85 to 2.69"], "structure": {"cell_ang": [[0.489, 5.487, 3.424], [0.489, -5.487, 3.424], [3.445, 0.0, 0.0]], "atoms_ang": ["Pd 0.146 1.463 0.896", "Pd 0.146 -1.463 0.896", "Pd 0.795 0.000 5.018", "Pd 2.083 3.283 2.173", "Pd 2.083 -3.283 2.173", "Pd 2.062 0.000 2.651", "Si 0.360 -1.794 3.366", "Si 0.360 1.794 3.366", "Si 1.790 0.000 0.003"]}}, "run_times": ["r²SCAN relaxation of the crystal, in VASP (9 atoms): 1,000 s on 32 vCPUs (Intel Xeon).", "r²SCAN relaxations along the path, in VASP, 8 runs (9 atoms): 1,216 to 3,236 s each on 32 vCPUs (AMD EPYC, Intel Xeon).", "r²SCAN single point at the peak, and a trial of moments, in VASP (9 atoms): 2,483 s on 32 vCPUs (AMD EPYC).", "r²SCAN phonons and stiffness of the unstrained crystal, in VASP (18 atoms): 6,160 s on 32 vCPUs (Intel Xeon).", "r²SCAN phonons and stiffness of the strained crystal, in VASP (9 atoms): 7,689 s on 32 vCPUs (Intel Xeon).", "PBEsol relaxation of the crystal, in VASP (9 atoms): 228 s on 32 vCPUs (Intel Xeon).", "PBEsol relaxations along the path, in VASP, 3 runs (9 atoms): 1,242 to 1,577 s each on 32 vCPUs (AMD EPYC).", "RPBE relaxation of the crystal, in VASP (9 atoms): 246 s on 32 vCPUs (Intel Xeon).", "RPBE relaxations along the path, in VASP, 6 runs (9 atoms): 1,176 to 2,642 s each on 32 vCPUs (AMD EPYC)."]}